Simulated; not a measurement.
{"property": "how strain changes a point defect's energies", "host": "rutile GeO2", "formula": "GeO2", "defect": "As on a site of Ge paired with Ga on a site of Ge", "symbol": "As_Ge–Ga_Ge", "method": "Plane-wave PAW DFT in our DFT code, in a supercell of 144 sites with one k-point away from Γ, Gaussian smearing of 0.01 eV and no symmetry, at 0 K and without vibrations, dispersion or spin–orbit coupling. Each charge starts from its own lowest site, structure and spin, which a search of many sites, rebonded shapes and random moves had found in r²SCAN and HSE06, without strain and with an older build. HSE06 relaxed the atoms to 0.005 eV/Å without strain, and to 0.01 at each strain of the series. DD-r²SCAN and r²SCAN each moved the atoms again, without strain. Each method has its own lattice and elastic constants, and its cutoff's middle is 510 eV in HSE06, 570 eV in DD-r²SCAN and 570 eV in r²SCAN. DD-r²SCAN is a dielectric-dependent global hybrid on r²SCAN, whose 24.9% of exact exchange is the inverse of r²SCAN's optical permittivity. G₀W₀ gives only the slope of the host's gap, on r²SCAN's orbitals and lattice and among 4×4×4 k-points, and warned that its gap or screening isn't converged. Each relaxed cell was searched for lower electronic states. A strained one starts from the unstrained structure and magnetic order, so another form may come lower under strain. Dipoles come from the stress less the perfect supercell's, averaged over the defect's own symmetry.", "known_error": "Against measurements, and as a share of their mean size, HSE06 missed the volumes of 12 dopants in Si, Ge, GaAs and diamond by 20% on average, the pressure shifts of 16 levels in Si, Ge, GaAs and InP by 19%, and the traceless dipoles of 6 defects in Si and diamond by 26%, with every clear sign right. Most of those levels' shifts are largely the band's own. No other host was checked, and so no oxide or nitride.", "definitions": "Strain and stress are positive in tension. The conventional cell's a lies along x and its b in the plane of x and y, and tensors are listed as xx, yy, zz, yz, xz and xy. The elastic dipole is minus the formation energy's slope in the strain, with the atoms' chemical potentials fixed. The relaxation volume is that energy's slope in the pressure, where 1 Å³ is 6.24 meV/GPa. It's the crystal's change of volume at a fixed number of sites. An atom's listed neighbours are only its nearest, and may leave out bonds that are over about a tenth longer. Under biaxial strain the crystal is a film on the named plane with a free face, and under uniaxial stress a bar along the named direction with free sides, both by linear elasticity. The values hold only for the printed form and its copies under the host's symmetry. Any form on an unlike site or along an unlike bond wasn't strained, though it can lie close in energy and have slopes of the other sign.", "notes": [], "host_crystal": {"space_group": "P4_2/mnm", "a_b_c_Å": {"HSE06": [4.408, 4.408, 2.861], "DD-r²SCAN": [4.369, 4.369, 2.844], "r²SCAN": [4.412, 4.412, 2.87]}, "volume_per_atom_Å3": {"HSE06": 9.27, "DD-r²SCAN": 9.05, "r²SCAN": 9.31}, "bulk_modulus_GPa": {"HSE06": 244, "DD-r²SCAN": 274, "r²SCAN": 241}, "elastic_constants_in_HSE06_GPa": {"C11": 330, "C12": 179, "C13": 183, "C33": 603, "C44": 158, "C66": 261}, "band_gap_eV": {"HSE06": 3.85, "DD-r²SCAN": 5.43, "r²SCAN": 2.5}, "gap_under_pressure_meV_per_GPa": {"HSE06": 52.8, "DD-r²SCAN": 52.1, "r²SCAN": 51.4, "G₀W₀": 64.3}}, "states": [{"charge": 0, "net_spin_μB": 0, "structure_in_HSE06": {"point_group_within_0.1_Å": "mm2", "in_words": "One As has 6 O at 1.79 to 1.87 Å, and lies on a site of Ge, which in the perfect crystal has 6 neighbours at a mean 1.88 Å. One Ga has 6 O at 1.92 to 1.97 Å, and lies on a site of Ge, which in the perfect crystal has 6 neighbours at a mean 1.88 Å.", "nearest_atoms_Å": ["As 0.00 0.00 1.44", "Ga 0.00 0.00 -1.44", "O -0.85 -0.85 0.12", "O 0.85 0.85 0.12", "O -0.84 -0.84 2.84", "O 0.84 0.84 2.84", "O -1.32 1.32 1.45", "O 1.32 -1.32 1.45", "O -0.87 -0.87 -2.91", "O 0.87 0.87 -2.91", "O -1.39 1.38 -1.42", "O 1.38 -1.38 -1.42"]}, "Bader_charges_and_volumes_in_HSE06": "As +3.00 e and 5.7 Å³; Ga +2.10 e and 6.6 Å³; the perfect host's Ge +2.64 e and 5.9 Å³; the perfect host's O -1.32 e and 11.0 Å³", "elastic_dipole_eV": {"HSE06": [2.2, 2.2, 2.7, 0.0, 0.0, 0.1], "DD-r²SCAN": [2.2, 2.2, 2.8, 0.0, 0.0, 0.1], "r²SCAN": [2.2, 2.2, 2.7, 0.0, 0.0, 0.1]}, "relaxation_volume_Å3": {"HSE06": 1.5, "DD-r²SCAN": 1.3, "r²SCAN": 1.5}, "slopes_of_the_formation_energy": {"meV_per_%_of_biaxial_strain": {"(0 0 1)": {"HSE06": -28, "DD-r²SCAN": -27, "r²SCAN": -28}}, "meV_per_%_of_strain_under_uniaxial_stress": {"[1 0 0]": {"HSE06": -8, "DD-r²SCAN": -7, "r²SCAN": -7}}}}], "agreement_of_the_methods": "Each of the defect's volumes and slopes has 3 methods. Of the 2 that aren't close to zero, they agree on every sign, and their range is a median 8% of the largest size. With r²SCAN in VASP at 600 eV, on the same lattice, elastic constants and k-points, the relaxation volume of the charge 0 is 1.6 Å³ against 1.5, which differs by 1% of the host's volume per atom. Its dipole's components change by up to 0.1 eV and its principal values by 0.1, of at most 2.7.", "series_in_HSE06": {"hydrostatic_pressure": {"volume_change_%": [-1.5, 0.0, 1.5], "pressure_GPa": [3.84, 0.0, -3.49], "band_gap_eV": [4.052, 3.854, 3.665], "charge_0": {"change_in_formation_energy_meV": [33, 0, -35], "mean_distance_from_As_to_its_6_nearest_O_Å": [1.823, 1.831, 1.839], "mean_distance_from_Ga_to_its_6_nearest_O_Å": [1.938, 1.948, 1.958]}}, "biaxial_strain_on_(0 0 1)": {"strain_%": [-2.0, -1.0, 0.0, 1.0, 2.0], "stress_GPa": [-8.97, -4.23, 0.0, 3.73, 6.98], "volume_change_per_unit_strain": 1.39, "band_gap_eV": [4.126, 3.977, 3.854, 3.756, 3.685], "charge_0": {"change_in_formation_energy_meV": [50, 26, 0, -29, -61], "mean_distance_from_As_to_its_6_nearest_O_Å": [1.818, 1.825, 1.831, 1.837, 1.844], "mean_distance_from_Ga_to_its_6_nearest_O_Å": [1.934, 1.941, 1.948, 1.955, 1.962]}}, "uniaxial_stress_along_[1 0 0]": {"strain_%": [-1.0, 0.0, 1.0], "stress_GPa": [-2.19, 0.0, 2.19], "volume_change_per_unit_strain": 0.38, "band_gap_eV": [3.891, 3.854, 3.829], "charge_0": {"change_in_formation_energy_meV": [7, 0, -8], "mean_distance_from_As_to_its_6_nearest_O_Å": [1.829, 1.831, 1.833], "mean_distance_from_Ga_to_its_6_nearest_O_Å": [1.946, 1.948, 1.95]}}}, "run_times": ["HSE06 relaxation and search for lower states of the perfect supercell, in our DFT code (144 atoms): 21 s on one H200.", "HSE06 relaxation and search for lower states, in our DFT code (144 atoms): 27 s on one H100.", "HSE06 relaxations and searches for lower states under strain of the perfect supercell, in our DFT code, 2 runs (144 atoms): 35 to 42 s each on one H200.", "HSE06 relaxations and searches for lower states under strain of the perfect supercell, in our DFT code (144 atoms): 75 s on one H100.", "HSE06 relaxations and searches for lower states under strain, in our DFT code (144 atoms): 147 s on one H100.", "DD-r²SCAN relaxation and search for lower states of the perfect supercell, in our DFT code (144 atoms): 28 s on one H200.", "DD-r²SCAN relaxation and search for lower states, in our DFT code (144 atoms): 39 s on one H100.", "r²SCAN relaxation and search for lower states of the perfect supercell, in our DFT code (144 atoms): 155 s on 8 vCPUs (Intel Xeon).", "r²SCAN relaxation and search for lower states, in our DFT code (144 atoms): 136 s on 8 vCPUs (AMD EPYC 9755)."]}